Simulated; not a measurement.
{"series": "added HX (3.4 per nm²), on a rearranged form of amorphous Si₃N₄ with NH₂ and NH", "what_changes": "the halogen X", "about": "These values are gathered from the members' own records, and the series may have further members that aren't given here. A pair of members is compared in the methods that have both. The methods disagree on it if two put it in opposite orders, each by more than any stated margin, and it's otherwise too close to tell if one is within that margin. Signs are counted likewise. A percentage is null where the mean size is within the margin. Agreement between methods doesn't show that they're right.", "quantities": [{"quantity": "the mean energy of HX(g) → HX(surface, split or whole), in eV", "methods_and_checks": ["r²SCAN+rVV10, on the lowest structures that a search on learned potentials and DFT's relaxations found. A mean or a change counts from the starting surface. RPBE, rev-vdW-DF2 and HSE06 are single points on the r²SCAN+rVV10 structures and lattice, and of those only rev-vdW-DF2 has dispersion. The cell keeps the untreated lattice, so a modified layer can be strained. Energies have no zero-point, thermal or spin–orbit terms, and none is a barrier. These values haven't been checked against measurements. The starting surface is a rearranged form, which a search with nothing added found below the surface as it was first made."], "members": [{"member": "F", "note": "Back bonds broken in the cell: 5 (5 of them to the starting surface's bridging OH, NHₓ or F). Added atoms that lie beneath a neighbour, other than H on N, O or a halogen: 0. Still whole: 0 of the 4 HF. New bonds among the surface's own atoms: 2 Si–N. Formed, and still on the surface: 2 NH₃.", "r²SCAN+rVV10": -1.96, "RPBE": -1.36, "rev-vdW-DF2": -1.75, "HSE06": -1.67}, {"member": "Cl", "note": "Back bonds broken in the cell: 4 (3 of them to the starting surface's bridging OH, NHₓ or F). Added atoms that lie beneath a neighbour, other than H on N, O or a halogen: 0. Atoms other than H, N, O, S and halogens that lie over 1.2 Å from the starting places that they best match: 1 Si (up to 1.5 Å). Still whole: 0 of the 4 HCl. New bonds among the surface's own atoms: 2 Si–N. New bonds to the starting surface's terminal groups aren't counted, though those can take part. Formed, and still on the surface: 2 NH₃ (2 bonded to an atom of the surface).", "r²SCAN+rVV10": -1.46, "RPBE": -0.78, "rev-vdW-DF2": -1.33, "HSE06": -1.18}], "agreement": {"margin": 0.03, "all methods": {"on_each_member's_sign": {"agree": 2, "disagree": 0}, "on_each_pair's_order": {"agree": 1, "disagree": 0}}, "RPBE against r²SCAN+rVV10": {"on_each_member's_sign": {"agree": 2, "disagree": 0}, "on_each_pair's_order": {"agree": 1, "disagree": 0}, "mean_difference": 0.64, "mean_absolute_difference_as_percent_of_the_mean_size": 37.4, "mean_absolute_difference_in_changes_between_members_as_percent_of_their_mean_size": 16.0}, "rev-vdW-DF2 against r²SCAN+rVV10": {"on_each_member's_sign": {"agree": 2, "disagree": 0}, "on_each_pair's_order": {"agree": 1, "disagree": 0}, "mean_difference": 0.17, "mean_absolute_difference_as_percent_of_the_mean_size": 9.9, "mean_absolute_difference_in_changes_between_members_as_percent_of_their_mean_size": 16.0}, "HSE06 against r²SCAN+rVV10": {"on_each_member's_sign": {"agree": 2, "disagree": 0}, "on_each_pair's_order": {"agree": 1, "disagree": 0}, "mean_difference": 0.285, "mean_absolute_difference_as_percent_of_the_mean_size": 16.7, "mean_absolute_difference_in_changes_between_members_as_percent_of_their_mean_size": 2.0}}}, {"quantity": "the rise of the vacuum level over the slab's inside, in eV", "methods_and_checks": ["r²SCAN+rVV10, on the lowest structures that a search on learned potentials and DFT's relaxations found. A mean or a change counts from the starting surface. RPBE, rev-vdW-DF2 and HSE06 are single points on the r²SCAN+rVV10 structures and lattice, and of those only rev-vdW-DF2 has dispersion. The cell keeps the untreated lattice, so a modified layer can be strained. Energies have no zero-point, thermal or spin–orbit terms, and none is a barrier. These values haven't been checked against measurements. The starting surface is a rearranged form, which a search with nothing added found below the surface as it was first made. A rebuilt layer's shift of levels depends on the structure that its search ended in, which all the methods share. In 76 such layers a second search moved it by a mean 22% (0.24 eV) in r²SCAN+rVV10, and by up to 2 eV, with a change of sign. It moved 78 plain overlayers' shifts by a mean 4%, and seven of those by 0.05 to 0.5 eV."], "members": [{"member": "F", "r²SCAN+rVV10": 0.74, "RPBE": 0.71, "rev-vdW-DF2": 0.71, "HSE06": 0.79}, {"member": "Cl", "r²SCAN+rVV10": 1.8, "RPBE": 1.77, "rev-vdW-DF2": 1.74, "HSE06": 1.84}], "agreement": {"margin": 0.03, "all methods": {"on_each_member's_sign": {"agree": 2, "disagree": 0}, "on_each_pair's_order": {"agree": 1, "disagree": 0}}, "RPBE against r²SCAN+rVV10": {"on_each_member's_sign": {"agree": 2, "disagree": 0}, "on_each_pair's_order": {"agree": 1, "disagree": 0}, "mean_difference": -0.03, "mean_absolute_difference_as_percent_of_the_mean_size": 2.4, "mean_absolute_difference_in_changes_between_members_as_percent_of_their_mean_size": 0.0}, "rev-vdW-DF2 against r²SCAN+rVV10": {"on_each_member's_sign": {"agree": 2, "disagree": 0}, "on_each_pair's_order": {"agree": 1, "disagree": 0}, "mean_difference": -0.045, "mean_absolute_difference_as_percent_of_the_mean_size": 3.5, "mean_absolute_difference_in_changes_between_members_as_percent_of_their_mean_size": 2.8}, "HSE06 against r²SCAN+rVV10": {"on_each_member's_sign": {"agree": 2, "disagree": 0}, "on_each_pair's_order": {"agree": 1, "disagree": 0}, "mean_difference": 0.045, "mean_absolute_difference_as_percent_of_the_mean_size": 3.5, "mean_absolute_difference_in_changes_between_members_as_percent_of_their_mean_size": 0.9}}}, {"quantity": "the energy to take off NH₃(g), in eV", "methods_and_checks": ["r²SCAN+rVV10. Each value is one local removal from the lowest structure that a search found, with ligands from within 5 Å. What stays behind was only relaxed, so a value is an upper bound, and can jump by several eV between members with the atom that was within reach and how well its hole heals. All the methods share those structures, so their agreement doesn't make such a jump a trend in etching. None has been checked against a measurement. RPBE, rev-vdW-DF2 and HSE06 are single points on the r²SCAN+rVV10 structures and lattice, and of those only rev-vdW-DF2 has dispersion. The cell keeps the untreated lattice, so a modified layer can be strained. Energies have no zero-point, thermal or spin–orbit terms, and none is a barrier."], "members": [{"member": "F", "note": "Bonds cut: none. It had 3 of its 3 ligands already.", "r²SCAN+rVV10": 0.43, "RPBE": 0.04, "rev-vdW-DF2": 0.41, "HSE06": 0.19}, {"member": "Cl", "note": "Bonds cut: 1 Si–N. It had 3 of its 3 ligands already.", "r²SCAN+rVV10": 0.9, "RPBE": 0.36, "rev-vdW-DF2": 0.85, "HSE06": 0.67}], "agreement": {"margin": 0.03, "all methods": {"on_each_member's_sign": {"agree": 2, "disagree": 0}, "on_each_pair's_order": {"agree": 1, "disagree": 0}}, "RPBE against r²SCAN+rVV10": {"on_each_member's_sign": {"agree": 2, "disagree": 0}, "on_each_pair's_order": {"agree": 1, "disagree": 0}, "mean_difference": -0.465, "mean_absolute_difference_as_percent_of_the_mean_size": 69.9, "mean_absolute_difference_in_changes_between_members_as_percent_of_their_mean_size": 31.9}, "rev-vdW-DF2 against r²SCAN+rVV10": {"on_each_member's_sign": {"agree": 2, "disagree": 0}, "on_each_pair's_order": {"agree": 1, "disagree": 0}, "mean_difference": -0.035, "mean_absolute_difference_as_percent_of_the_mean_size": 5.3, "mean_absolute_difference_in_changes_between_members_as_percent_of_their_mean_size": 6.4}, "HSE06 against r²SCAN+rVV10": {"on_each_member's_sign": {"agree": 2, "disagree": 0}, "on_each_pair's_order": {"agree": 1, "disagree": 0}, "mean_difference": -0.235, "mean_absolute_difference_as_percent_of_the_mean_size": 35.3, "mean_absolute_difference_in_changes_between_members_as_percent_of_their_mean_size": 2.1}}}]}